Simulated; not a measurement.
{"series": "Ordered monolayers: R = octyl; bare β-Ga₂O₃(010), rebuilt into ridges; 4.37 molecules per nm²", "what_changes": "the head", "about": "These values are gathered from the members' own records, and the series may have further members that aren't given here. A pair of members is compared in the methods that have both. The methods disagree on it if two put it in opposite orders, each by more than any stated margin, and it's otherwise too close to tell if one is within that margin. Signs are counted likewise. A percentage is null where the mean size is within the margin. Agreement between methods doesn't show that they're right.", "quantities": [{"quantity": "the energy of the equation, per molecule, in eV", "methods_and_checks": ["Plane-wave PAW DFT in VASP 6.6.1, at 0 K with no vibrations. rev-vdW-DF2 relaxed the structures, and r²SCAN+rVV10, optB88-vdW and BEEF-vdW are single points on those. These calculations missed our marks against measured monolayers, as their changes of work function are off by 69 to 87%, mostly too negative, and their energies are unchecked. A second, harder search of 55 random layers found a packing over 0.1 eV lower for 3 of them, by up to 0.3 eV (16%). It moved their changes of work function, which depend strongly on the packing, by about 0.14 eV (12%) on average, and by up to 1.6 eV."], "members": [{"member": "R–COOH → RCOO* + H*", "note": "One of the face's O has moved by 3.3 Å under the layer, and the values include that change of the face.", "r²SCAN+rVV10": -2.8}, {"member": "R–NH₂ → RNH₂*", "optB88-vdW": -2.08}, {"member": "R–OH → RO* + H*", "note": "One of the face's O has moved by 3.3 Å under the layer, and the values include that change of the face.", "rev-vdW-DF2": -2.02, "r²SCAN+rVV10": -2.24, "BEEF-vdW": -1.6}, {"member": "R–PO(OH)₂ → RPO₃H* + H*", "note": "Protons moved as it relaxed. In each cell the molecules have given 6 to the face, where by the equation they give 3. The values are of the relaxed structure. Protons have made water of 1 of the face's own O in each cell, which stays in the layer. One of the face's O has moved by 3.2 Å under the layer, and the values include that change of the face.", "rev-vdW-DF2": -3.43, "r²SCAN+rVV10": -3.86, "optB88-vdW": -3.87, "BEEF-vdW": -2.72}, {"member": "R–SH → RS* + H*", "note": "One of the face's O has moved by 3.2 Å under the layer, and the values include that change of the face.", "rev-vdW-DF2": -2.26, "r²SCAN+rVV10": -2.46, "optB88-vdW": -2.59, "BEEF-vdW": -1.86}, {"member": "R–SO₃H → RSO₃* + H*", "note": "One of the face's Ga has moved by 0.8 Å under the layer, and the values include that change of the face.", "rev-vdW-DF2": -2.8, "r²SCAN+rVV10": -3.13, "optB88-vdW": -3.21, "BEEF-vdW": -2.41}]}, {"quantity": "the change of work function, in eV", "methods_and_checks": ["Plane-wave PAW DFT in VASP 6.6.1, at 0 K with no vibrations. rev-vdW-DF2 relaxed the structures, and r²SCAN+rVV10, optB88-vdW and BEEF-vdW are single points on those. These calculations missed our marks against measured monolayers, as their changes of work function are off by 69 to 87%, mostly too negative, and their energies are unchecked. A second, harder search of 55 random layers found a packing over 0.1 eV lower for 3 of them, by up to 0.3 eV (16%). It moved their changes of work function, which depend strongly on the packing, by about 0.14 eV (12%) on average, and by up to 1.6 eV."], "members": [{"member": "R–COOH → RCOO* + H*", "note": "One of the face's O has moved by 3.3 Å under the layer, and the values include that change of the face.", "rev-vdW-DF2": -2.84, "optB88-vdW": -2.84, "BEEF-vdW": -2.82}, {"member": "R–NH₂ → RNH₂*"}, {"member": "R–OH → RO* + H*", "note": "One of the face's O has moved by 3.3 Å under the layer, and the values include that change of the face."}, {"member": "R–PO(OH)₂ → RPO₃H* + H*", "note": "Protons moved as it relaxed. In each cell the molecules have given 6 to the face, where by the equation they give 3. The values are of the relaxed structure. Protons have made water of 1 of the face's own O in each cell, which stays in the layer. One of the face's O has moved by 3.2 Å under the layer, and the values include that change of the face."}, {"member": "R–SH → RS* + H*", "note": "One of the face's O has moved by 3.2 Å under the layer, and the values include that change of the face."}, {"member": "R–SO₃H → RSO₃* + H*", "note": "One of the face's Ga has moved by 0.8 Å under the layer, and the values include that change of the face.", "rev-vdW-DF2": -2.02, "r²SCAN+rVV10": -2.04, "optB88-vdW": -2.02, "BEEF-vdW": -1.94}]}]}